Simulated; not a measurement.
{"material": "P4/nmm SnO(001) on I-42m Cu₂ZnGeS₄(001)", "family": "junctions of semiconductors and insulators", "design": {"substrate": "Cu2ZnGeS4", "film": "SnO", "fit": 1}, "method": "One abrupt interface between two stoichiometric slabs in vacuum, at 0 K, with the film strained to the substrate. Indices are on the axes of each space group's standard setting. Each crystal was relaxed beforehand in r²SCAN+rVV10 in VASP. The learned potential PET-MAD ranked its faces and endings, and with D3 chose the arrangement, and but for magnetic metals and some other magnets set the film's thinning and inner displacements and each slab's far face, which DFT holds as they are. r²SCAN+rVV10 in our DFT code (PAW, 480 eV, dipole correction) relaxed up to 6 Å on each side of the interface, and the same atoms of each slab alone, for up to three pairs of endings. The values are those of the pair with the highest work of separation less the cost of its two cuts, which is the potential's less what the bare slabs gain in DFT. Band edges are those of the unstrained bulk crystals in HSE06, plus any spin–orbit shift from r²SCAN in VASP, lined up by the atoms' potentials in each slab's middle, and followed to the interface along any field there.", "check_against_measurements": {"summary": "The valence offsets were compared with published measurements on 103 pairs, whatever face was measured, and the conduction offsets on 40, many of them derived from measured gaps. They were 0.91 and 0.93 eV off (root mean square). Half of the valence offsets were within 0.38 eV, but 19 missed by over 1 eV, and the worst by 3.9 eV. Sorted afterwards, those with a face that is said to be made neutral by a partly filled plane, or with a warning of a field, did no better than predicting no change, and those with a gap of over 6 eV were about 1.2 eV off. The work and the dipole are unchecked. About a fifth of the library was added after this comparison: most of its magnets, ordered alloys and semimetals, every crystal of over 24 atoms, and those with Pr, Nd or a noble gas.", "properties": {"valence offset": {"bar": "missed, with a mean error in a change of 0.92 eV, against a bar of 0.35 and 1.76 for predicting no change", "least_change_taken_as_resolved": "0.95 eV"}, "conduction offset": {"bar": "missed, with a mean error in a change of 0.70 eV, against a bar of 0.35 and 1.42 for predicting no change", "least_change_taken_as_resolved": "0.95 eV"}}}, "warnings": ["Nothing tests how far the two crystals would react in time, or whether this interface could be grown. Other faces, endings or oxygen contents can give very different values."], "caution": "Some of these results are doubtful; see the notes after them.", "substrate": {"formula": "Cu2ZnGeS4", "space_group": "I-42m", "lattice_lengths_A": [5.262, 5.262, 10.58], "face": "(001)", "cells_in_the_ending": 1, "outer_planes_before_relaxing": "Cu, S₂ at 1.3 Å, ZnGe at 2.6 Å (the cut goes through a plane of Cu₂, and leaves it partly filled, with Cu)", "on_the_relaxed_bare_face": "each element's outermost atom lies at a depth of 0.0 Å for Cu, 0.3 Å for S, 1.6 Å for Zn and 1.7 Å for Ge", "hse06_gap_eV": 1.66, "r2scan_rvv10_gap_without_spin_orbit_coupling_eV": 0.8, "spin_orbit_coupling_included": true, "bare_ionisation_energy_eV": 5.42, "bare_electron_affinity_eV": 3.75}, "film": {"formula": "SnO", "space_group": "P4/nmm", "lattice_lengths_A": [3.797, 3.797, 4.771], "face": "(001)", "cells_in_the_ending": 1, "outer_planes_before_relaxing": "Sn, O₂ at 1.2 Å, Sn at 2.3 Å", "on_the_relaxed_bare_face": "each element's outermost atom lies at a depth of 0.0 Å for Sn and 1.2 Å for O", "note": "The lattice lengths are the unstrained crystal's, and the bare levels the strained film's.", "hse06_gap_eV": 0.24, "r2scan_rvv10_gap_without_spin_orbit_coupling_eV": -0.01, "spin_orbit_coupling_included": true, "bare_ionisation_energy_eV": 4.39, "bare_electron_affinity_eV": 4.15}, "fit": "2 cells of SnO(001) on 1 of Cu₂ZnGeS₄(001), with [1-10] along [100], in 27.7 Å² and 80 atoms; the film is strained by −2.0% and −2.0% in the plane and +1.6% along its normal", "values": {"valence_offset_eV": 0.23, "conduction_offset_eV": -1.18, "work_of_separation_J_per_m2": 0.67, "shortest_distance_across_A": 2.64, "interface_dipole_eV": -0.79, "alignment": "straddling (type I), with the lower conduction edge in SnO and the higher valence edge in SnO"}, "standard_errors": {"valence_offset_eV": 0.2, "conduction_offset_eV": 0.2, "interface_dipole_eV": 0.2}, "definitions": {"valence_offset_eV": "The film's valence edge less the substrate's.", "conduction_offset_eV": "The film's conduction edge less the substrate's.", "work_of_separation_J_per_m2": "The energy to part the interface into two relaxed slabs, with the film still strained.", "shortest_distance_across_A": "The shortest distance between an atom of the substrate and one of the film.", "interface_dipole_eV": "How far joining raises the film's levels against the substrate's, from where a common vacuum level puts them.", "standard_errors": "Rough allowances for tied endings, a field in a slab, charge in r²SCAN's bands or a semimetal's gap on the k-mesh. They aren't statistical, and leave out the method's own error."}, "search": ["the learned potential PET-MAD, with D3's dispersion, relaxed 32 placings, and has a work of separation of 0.70 J/m² for this one", "Cu₂ZnGeS₄ ends, before relaxing and in one cell of its face, in Cu, S₂ at 1.3 Å, ZnGe at 2.6 Å (the cut goes through a plane of Cu₂, and leaves it partly filled, with Cu)", "SnO ends, before relaxing and in one cell of its face, in Sn, O₂ at 1.2 Å, Sn at 2.3 Å"], "other_endings": [], "bonding": "shortest distance across 2.64 Å (Sn–Cu, the film's atom first); contacts within 1.17 times their covalent radii and 0.7 Å of both atoms' shortest: Sn–Cu 7.2 per nm² at 2.64 Å", "structure": {"cell_A": [[5.262, 0.0, 0.0], [0.0, 5.262, 0.0], [0.0, 0.0, 64.0]], "symbols": "Cu S S Zn Ge S S Cu Cu S S Zn Ge S S Cu Cu S S Zn Ge S S Cu Cu S S Zn Ge S S Cu Cu S S Zn Ge S S Cu Sn O O Sn Sn O O Sn Sn O O Sn Sn O O Sn Sn O O Sn Sn O O Sn Sn O O Sn Sn O O Sn Sn O O Sn Sn O O Sn", "substrate_atoms": 40, "positions_from_the_learned_potential_A": [[2.62, 0.0, 7.45], [1.22, 1.54, 7.71], [4.03, 3.74, 7.71], [5.26, 0.0, 9.04], [2.63, 2.63, 9.09], [1.36, 3.93, 10.44], [3.9, 1.35, 10.44], [0.0, 2.63, 11.72], [2.63, 0.0, 11.74], [3.99, 3.99, 13.04], [1.28, 1.28, 13.04], [2.63, 2.63, 14.38], [0.0, 0.0, 14.38], [3.99, 1.28, 15.73], [1.28, 3.99, 15.73], [2.63, 0.0, 17.03], [0.0, 2.63, 17.03], [1.36, 1.36, 18.33], [3.91, 3.91, 18.33], [0.0, 0.0, 19.67], [2.63, 2.63, 19.67], [1.36, 3.91, 21.02], [3.91, 1.36, 21.02], [0.0, 2.63, 22.32], [2.63, 0.0, 22.32], [3.99, 3.99, 23.62], [1.28, 1.28, 23.62], [2.63, 2.63, 24.96], [0.0, 0.0, 24.96], [3.99, 1.28, 26.31], [1.28, 3.99, 26.31], [2.64, 5.26, 27.6], [0.0, 2.63, 27.63], [1.37, 1.34, 28.91], [3.9, 3.92, 28.91], [0.01, 5.26, 30.28], [2.64, 2.63, 30.25], [1.26, 3.78, 31.59], [4.01, 1.47, 31.59], [2.63, 0.0, 32.5], [1.32, 3.95, 56.55], [0.0, 0.0, 55.36], [0.0, 2.63, 55.36], [3.95, 3.95, 54.18], [1.32, 3.94, 51.59], [0.0, 5.25, 50.41], [0.0, 2.62, 50.41], [3.95, 3.94, 49.24], [1.32, 3.94, 46.74], [0.0, 5.25, 45.57], [0.0, 2.62, 45.57], [3.95, 3.94, 44.39], [1.32, 3.94, 41.9], [0.0, 5.25, 40.72], [0.0, 2.62, 40.72], [3.95, 3.94, 39.55], [1.29, 3.89, 36.79], [5.26, 5.26, 35.63], [5.26, 2.62, 35.41], [3.9, 4.01, 34.44], [3.95, 1.32, 56.55], [2.63, 2.63, 55.36], [2.64, 0.0, 55.36], [1.32, 1.32, 54.18], [3.95, 1.31, 51.59], [2.64, 2.62, 50.41], [2.64, 5.25, 50.41], [1.32, 1.31, 49.24], [3.95, 1.31, 46.74], [2.64, 2.62, 45.57], [2.64, 5.25, 45.57], [1.32, 1.31, 44.39], [3.95, 1.31, 41.9], [2.64, 2.62, 40.72], [2.64, 5.25, 40.72], [1.32, 1.31, 39.55], [3.98, 1.36, 36.79], [2.63, 2.63, 35.55], [2.63, 5.26, 35.8], [1.36, 1.24, 34.45]], "relaxed_positions_A": [[2.62, 0.0, 7.45], [1.22, 1.54, 7.71], [4.03, 3.74, 7.71], [5.26, 0.0, 9.04], [2.63, 2.63, 9.09], [1.36, 3.93, 10.44], [3.9, 1.35, 10.44], [0.0, 2.63, 11.72], [2.63, 0.0, 11.74], [3.99, 3.99, 13.04], [1.28, 1.28, 13.04], [2.63, 2.63, 14.38], [0.0, 0.0, 14.38], [3.99, 1.28, 15.73], [1.28, 3.99, 15.73], [2.63, 0.0, 17.03], [0.0, 2.63, 17.03], [1.36, 1.36, 18.33], [3.91, 3.91, 18.33], [0.0, 0.0, 19.67], [2.63, 2.63, 19.67], [1.36, 3.91, 21.02], [3.91, 1.36, 21.02], [0.0, 2.63, 22.32], [2.63, 0.0, 22.32], [3.99, 3.99, 23.62], [1.28, 1.28, 23.62], [2.63, 2.63, 24.96], [0.0, 0.0, 24.96], [3.99, 1.28, 26.31], [1.28, 3.99, 26.31], [2.63, 5.26, 27.6], [0.0, 2.63, 27.62], [1.37, 1.34, 28.91], [3.9, 3.92, 28.91], [0.0, 5.26, 30.27], [2.63, 2.63, 30.26], [1.26, 3.79, 31.61], [4.01, 1.47, 31.61], [2.63, -0.0, 32.49], [1.32, 3.95, 56.29], [-0.0, 0.01, 55.1], [0.0, 2.64, 55.1], [3.95, 3.95, 53.93], [1.32, 3.94, 51.34], [-0.0, 5.26, 50.16], [0.0, 2.63, 50.16], [3.95, 3.94, 48.98], [1.32, 3.94, 46.49], [-0.0, 5.26, 45.31], [0.0, 2.63, 45.32], [3.95, 3.94, 44.14], [1.32, 3.94, 41.65], [-0.0, 5.26, 40.47], [0.0, 2.63, 40.47], [3.95, 3.94, 39.29], [1.29, 3.9, 36.77], [5.26, 5.26, 35.62], [5.26, 2.63, 35.42], [3.91, 4.0, 34.42], [3.95, 1.32, 56.29], [2.63, 2.64, 55.1], [2.63, 0.01, 55.1], [1.32, 1.32, 53.93], [3.95, 1.31, 51.34], [2.63, 2.63, 50.16], [2.63, 5.26, 50.16], [1.32, 1.31, 48.98], [3.95, 1.31, 46.49], [2.63, 2.63, 45.31], [2.63, 5.26, 45.32], [1.32, 1.31, 44.14], [3.95, 1.31, 41.65], [2.63, 2.63, 40.47], [2.63, 5.26, 40.47], [1.32, 1.31, 39.29], [3.97, 1.35, 36.77], [2.63, 2.63, 35.55], [2.63, 5.26, 35.78], [1.35, 1.25, 34.43]], "largest_force_eV_per_A": 0.026}, "notes_on_the_results": {"known_limit": "Our DFT code often warns that a k-mesh, which is shifted off Γ, lacks the crystal's symmetry. For 107 bulk crystals with that warning, the HSE06 gaps were within 0.1 eV of VASP's. Its effect on the slabs is untested. ", "warnings": ["Cu₂ZnGeS₄'s bare levels, and so the dipole, are those of its partly filled plane, and may be far from a real surface's. So may the line-up, where the crystals hardly bond.", "r²SCAN all but closes SnO's gap, so its edges are less sure.", "In r²SCAN's narrower gaps the two crystals' bands overlap, so charge that passes between them may make the offsets too small."]}, "run_times": ["structure search with the learned potential PET-MAD and D3 (80 atoms): 100 s on 16 vCPUs (AMD EPYC).", "r²SCAN+rVV10 potentials and edges of a bulk crystal in our DFT code, 2 runs (4 to 8 atoms): 7 s each on 16 vCPUs (AMD EPYC, Intel Xeon).", "HSE06 band edges of a bulk crystal in our DFT code, 2 runs (4 to 8 atoms): 8 to 18 s each on 16 vCPUs (AMD EPYC).", "r²SCAN+rVV10 relaxation of a slab in our DFT code, 3 runs (40 to 80 atoms): 37 to 350 s each on 16 vCPUs (AMD EPYC, Intel Xeon).", "r²SCAN+rVV10 single point of a slab in our DFT code, 3 runs (40 to 80 atoms): 26 to 108 s each on 16 vCPUs (AMD EPYC, Intel Xeon)."]}